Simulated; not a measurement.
{"formula": "Ba3AgBiO6", "space_group": "R-3c", "property": "Bader charges", "method": {"name": "r²SCAN, with Bader's analysis of the density", "program": "our DFT code", "known_error": "In our tests on over 100 crystals, our DFT code's and VASP's mean charges of an element differed by 0.01 e in the median, and by about 0.3 e at most, in perchlorates, where our DFT code's match a calculation with all the electrons."}, "notes": ["A Bader charge is not an oxidation state: in a salt it's usually smaller, and in an alloy it also counts how the atoms share the space.", "Our own script averages the atoms' charges, and gives any maximum of the density on a bond between two like atoms of a non-metal or metalloid to those atoms.", "The values leave out spin–orbit coupling.", "The remaining notes are on the crystal's structure and ground state.", "r²SCAN puts Cu's and Ag's filled d levels too high, so such a compound's gap is typically 0.8 to 1.5 eV too narrow, and can close."], "structure": {"cell": {"a": 10.37, "c": 12.42}, "sites": [["Ag", "6a", 0, 0, 0.25], ["Ba", "18e", 0.348, 0, 0.25], ["Bi", "6b", 0, 0, 0], ["O", "36f", 0.02, 0.1765, 0.4009]], "relaxed_in": "r²SCAN", "starting_structure": "a guess, made by putting other elements into another crystal's structure, and relaxing or resizing it with learned potentials"}, "values": {"mean_charges_e": {"Ag": 0.53, "Ba": 1.57, "Bi": 2.47, "O": -1.28}, "mean_basin_volumes_Å3": {"Ag": 20.9, "Ba": 24.0, "Bi": 12.2, "O": 14.6}}, "ground_state": {"method": "r²SCAN", "program": "our DFT code", "energy_above_hull_meV_per_atom": 0, "magnetic_order": "none"}, "run_times": {"this_property": ["Our DFT code, r²SCAN single point with Bader charges (22 atoms, 108 k-points): 28 s on 4 vCPUs (AMD EPYC)."]}}